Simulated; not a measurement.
{"reaction": "SiCl(CH3)3 + GeH2 → CH3Si(CH3)2GeH2Cl", "what": "Insertion in the gas: GeH2 inserts into the Si–Cl bond.", "about": "One reaction of two uncharged molecules in the gas. The first is a precursor for atomic layer or chemical vapour deposition, a fragment of one or the product of its earlier exchanges, and the other a co-reactant, etchant, by-product or radical that it may meet. Such reactions run where doses overlap, and are only analogues of those on a surface. The reaction was listed by rule, so the same pair may react faster in another way, and its molecules may never have been made. Each is taken as a monomer, though some, such as BH3 and many of Al's, dimerise. Formulas show which atoms are joined, and no multiple bonds.", "method": {"program": "PySCF 2.15.1, in Gaussian basis sets with density fitting. Elements beyond Kr have scalar-relativistic core potentials, and lighter ones no relativity.", "search": "The learned potential OrbMol-v2 searched each molecule's shapes, conformers and spins. It sought the path from random guesses with the bonds half made, and by drawing the free molecules together, and followed each saddle down on both sides. Isomers of one complex are taken to interconvert freely.", "structures": "The lowest few forms of each molecule and the lowest path's saddles were relaxed in ωB97X-D3(BJ), in def2-TZVP with def2-SVP on C and H. So were that path's intermediates, and the reactants' complex and the deepest one where the potential binds them by over 34 kJ/mol, in one whole spin. That functional also gave the harmonic vibrations (by finite differences), the dipoles, the Mayer bond orders and the Hirshfeld charges, whose free atoms are spherical, spin-restricted Hartree–Fock ones.", "energies": "Single points on those structures in def2-TZVPD, with no counterpoise correction. ωB97M-V is the main method, and each molecule has the spin that is lowest in it. Open shells are unrestricted, and so is a singlet saddle, pair's complex or molecule with a partly filled d shell, where ωB97X-D3(BJ) finds that lower. Those states were tested for stability only in that functional, from which the others start. The d⁰ molecules of Cr, Ru and Os were tested too, unless a doubt says otherwise, but are taken as open shells only where all four functionals prefer that by 8 kJ/mol or more, since exact exchange favours it. Other singlet molecules are restricted and untested. r²SCAN has no exact exchange, and usually puts barriers too low. Spin–orbit coupling is left out, but for the levels of free O, OH and halogen atoms, which are from separate first-order PBE0 runs in our DFT code.", "CCSD(T)": "On restricted Hartree–Fock orbitals with a frozen core, in def2-TZVPP, plus MP2's change on going to def2-QZVPP. It isn't extrapolated to a complete basis. Transition metals' outer s and p shells, and the d shells of Ga to Br and In to I, are correlated in these valence bases with no counterpoise correction, which overbinds their saddles and complexes (by up to 26 kJ/mol, or 39%, in a few tests in MP2).", "thermal_terms": "Ideal gases at 1 bar, of rigid rotors with unscaled harmonic vibrations, each in one conformer. The entropy of modes under about 100 cm⁻¹ is damped by Grimme's formula. All the methods share these terms.", "rates": "Transition-state theory from the free reactants over each saddle, with Eckart's tunnelling. That is in series with their meeting, as hard spheres 5 Å across, and with the products' parting, by detailed balance with such a meeting (or for a single product, with its falling apart at kT/h). They're forward rates, in the limit of high pressure, with any complex in a steady state. An error of 10 kJ/mol changes one eightfold at 300 °C. The shared entropies' error can be tenfold too, and isn't in the spread."}, "known_errors": ["Against measurements on small molecules, ωB97M-V missed three of our five marks. Its reaction enthalpies are off by 7 kJ/mol on average (8%) in 27 cases with no transition metal, which passed, and by 20 (24%) in 14 with one, which missed. Its 16 rates of abstraction are off threefold on average, which passed. Its 12 other rates are off twentyfold, and their changes between like cases by 106%, which missed. The worst are its only two of transition metals: Ti(NMe2)4 with NH3 is ten million times too slow, for no known reason, and Fe(CO)4 with H2, which changes spin, 20,000 times too fast. Its 20 activation energies are off by 7 kJ/mol (42%), which missed. In that order CCSD(T), which lacks that Ti case, is off by 6%, 16%, elevenfold, eightfold and 21%. Four more cases have no calculated rate. Nearly all the rates are of silanes and germanes, and none is of Mo, W, Ru, Rh or Ir, nor of an exchange between centres, a silylation, an addition to an oxo or a transfer of O.", "In 47 random cases with a rate, most of them small, a separate search from other random starts gave one over ten times higher in 1 (2%), by 300,000 times, and over ten times lower in 2.", "DFT refines only the potential's lowest saddle for a stage, unless that fails. "], "molecules": {"SiCl(CH3)3": {"spin": "singlet", "reacting_bonds": ["Si–Cl 2.08 Å, order 1.09"], "charges_e": ["Si +0.39"], "dipole_D": 2.32, "symmetry_number": 3}, "GeH2": {"spin": "singlet", "dipole_D": 0.05, "symmetry_number": 2}, "CH3Si(CH3)2GeH2Cl": {"spin": "singlet", "reacting_bonds": ["Si–Ge 2.37 Å, order 0.90", "Ge–Cl 2.18 Å, order 0.95"], "charges_e": ["Si +0.31", "Ge +0.23"], "dipole_D": 3.32, "symmetry_number": 1}}, "the_parted_bond_in_the_product": "Si–Cl 3.60 Å, order 0.03", "reaction_enthalpy_at_298_K_kJ_mol": {"ωB97M-V": -124.8, "PW6B95-D3(BJ)": -133.0, "PBE0-D3(BJ)": -149.9, "r²SCAN-D4": -149.7, "CCSD(T)": -136.7, "range": "25.1 kJ/mol, 18% of their mean size", "signs": "agree"}, "of_which_zero_point_kJ_mol": 13.8, "reaction_entropy_at_298_K_J_mol_K": -146.3, "ωB97M-V_reaction_free_energy_at_1_bar_kJ_mol": {"100 °C": -69.6, "200 °C": -54.1, "300 °C": -38.6, "400 °C": -23.1}, "paths": [{"whole_spin": "singlet", "tries": 128, "path": "The lowest found. A lower one may exist.", "stages": [{"saddle_between": "the reactants' complex and the product, by descents in DFT", "imaginary_mode_cm-1": "208i", "enthalpy_over_the_free_reactants_at_298_K_kJ_mol": {"ωB97M-V": 21.6, "PW6B95-D3(BJ)": 10.0, "PBE0-D3(BJ)": 0.7, "r²SCAN-D4": -3.2, "CCSD(T)": 18.7, "range": "24.8 kJ/mol, 229% of their mean size", "signs": "differ"}, "of_which_zero_point_kJ_mol": 10.6, "entropy_at_298_K_J_mol_K": -162.7, "parting": ["Si–Cl 2.40 Å, order 0.57"], "forming": ["Si–Ge 2.61 Å, order 0.60", "Ge–Cl 2.37 Å, order 0.59"], "charge_on_the_first_reactants_atoms_e": 0.02, "structure_Å": "C 0.00 0.00 0.00; H 0.81 0.59 0.47; H -0.78 0.70 -0.33; H 0.41 -0.50 -0.89; Si -0.65 -1.24 1.26; C 0.80 -2.36 1.63; H 1.74 -1.80 1.57; H 0.70 -2.81 2.63; H 0.85 -3.17 0.89; C -1.35 -0.20 2.64; H -0.77 0.74 2.75; H -1.35 -0.75 3.59; H -2.39 0.08 2.42; Cl -2.18 -2.00 -0.42; Ge -2.38 -3.14 1.65; H -2.29 -4.60 1.09; H -3.92 -2.96 1.83"}], "lowest_complexes_found": [{"what": "the reactants' complex", "enthalpy_over_the_free_reactants_at_298_K_kJ_mol": {"ωB97M-V": -41.3, "PW6B95-D3(BJ)": -45.4, "PBE0-D3(BJ)": -48.6, "r²SCAN-D4": -49.9, "range": "8.6 kJ/mol, 19% of their mean size", "signs": "agree"}, "entropy_at_298_K_J_mol_K": -130.7, "parting": ["Si–Cl 2.12 Å, order 0.91"], "forming": ["Si–Ge 3.84 Å, order 0.03", "Ge–Cl 2.62 Å, order 0.32"], "charge_on_the_first_reactants_atoms_e": 0.19}]}], "rates": {"°C": [100, 200, 300, 400], "log10_rate_constant_cm3_per_molecule_and_s": {"ωB97M-V": [-18.0, -17.2, -16.6, -16.2], "PW6B95-D3(BJ)": [-16.3, -15.9, -15.6, -15.3], "PBE0-D3(BJ)": [-15.0, -14.9, -14.7, -14.6], "r²SCAN-D4": [-14.5, -14.4, -14.4, -14.3], "CCSD(T)": [-17.5, -16.8, -16.4, -16.0], "range": [3.5, 2.8, 2.2, 1.9]}, "ωB97M-V_log10_chance_per_collision": [-8.5, -7.7, -7.2, -6.9], "ωB97M-V_limited_at_300_°C_by": "a saddle", "ωB97M-V_tunnelling_factor_at_the_highest_saddle": [1.0, 1.0, 1.0, 1.0]}, "doubts": ["A single product has to lose its energy in collisions, so at a reactor's low pressure the rate can be far lower, or the product may fall apart in another way."], "run_times": ["search over shapes, conformers and spins, with the learned potential OrbMol-v2, 3 runs (3 to 17 atoms): 9 to 31 s each on 4 vCPUs (AMD EPYC, Intel Xeon).", "ωB97X-D3(BJ) relaxations and vibrations, and single points in four functionals, in PySCF, 2 runs (14 to 17 atoms): 279 to 865 s each on 8 vCPUs (AMD EPYC, Intel Xeon).", "ωB97X-D3(BJ) relaxations and vibrations, and single points in four functionals, in PySCF (3 atoms): 19 s on 4 vCPUs (AMD EPYC).", "search for a reaction's path, with the learned potential OrbMol-v2, 2 runs (17 atoms): 400 to 433 s each on 16 vCPUs (AMD EPYC).", "ωB97X-D3(BJ) saddle search and vibrations, and single points in four functionals, in PySCF (17 atoms): 1,596 s on 8 vCPUs (AMD EPYC).", "ωB97X-D3(BJ) relaxation of a complex, its vibrations, and single points in four functionals, in PySCF (17 atoms): 700 s on 8 vCPUs (AMD EPYC).", "CCSD(T) in a triple-zeta basis, and MP2 in that and a quadruple-zeta one, in PySCF, 3 runs (14 to 17 atoms): 504 to 3,077 s each on 16 vCPUs (AMD EPYC, Intel Xeon).", "CCSD(T) in a triple-zeta basis, and MP2 in that and a quadruple-zeta one, in PySCF (3 atoms): 7 s on 4 vCPUs (AMD EPYC)."]}